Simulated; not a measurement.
{"property": "nucleation of a metal on a surface: a small cluster, flat against heaped", "metal": "Ag", "atoms": 5, "substrate": "Mo(110)", "series": ["Ag clusters on Mo(110), by the number of atoms", "Clusters of 5 atoms on Mo(110), by the metal", "Clusters of 5 Ag atoms, by the substrate"], "slab": "The slab was cut from the bulk crystal, and its lowest 48 atoms are held. Its cell has 96 atoms.", "method": "Plane-wave PAW DFT, with a dipole correction, a 3×3 k-mesh and 0.15 eV of Gaussian smearing, from which the energies are extrapolated to none. r²SCAN+rVV10 (cutoff 450 eV) chose the structures. RPBE (420 eV) and PBEsol (420 eV) relaxed those again wherever they give a value, with no wider search. Each of these has its own lattice constant. In the DFT code each final energy had a search for lower electronic states with collinear spins, which doesn't try every magnetic order. There is no spin–orbit, zero-point or thermal term, and no vibrations were calculated. The free atom is in each method's lowest state, which needn't be the real atom's.", "search": "The learned potentials PET-MAD-S v1.6.0 and PET-OMat-S v1.0.0 (with D3) relaxed 200 random, grown and altered starts, and any that split or came within 4.3 Å of its periodic image was dropped. r²SCAN+rVV10 at 450 eV on a 2×2 k-mesh shifted off Γ began to relax 20 of their low structures, and went on with 8, of which 4 had the full settings. A potential also chose some of the relaxations' steps, but every structure here ends on DFT's own forces (at most 0.06 eV/Å, or 0.08 in the other relaxed methods).", "definitions": "A cluster is heaped if an atom sits on top of others, or stands over 1.2 Å above one and clearly further from the slab, so an upright one counts. Any other is called flat, and can be tilted, puckered or even three-dimensional. Either may be a saddle. One under which a bond of the slab has parted counts apart, as reacted. Reactions, alloying and defects weren't searched for. But for their difference, the energies are of the lower of flat and heaped, and a positive binding is a gain.", "known_errors": "This method missed our own marks against measurements. In r²SCAN+rVV10, dimers' binding on metals had a median error of 47% (0.09 eV; always guessing the measured median gives 34%), too strong in 6 of 14, with the right sign in 10 of 11 changes over 0.1 eV. Lone atoms' binding, nearly all on metals, had a median error of 26% (0.53 eV; always guessing the measured median gives 15%), too strong in 21 of 26, with the right sign in 48 of 62 changes over 0.1 eV. Whether the flat cluster of six is the lower gave the observed wetting in 50 of 59 pairs, and wrongly said 'wets' in 9 and 'does not wet' in 0, while guessing that metals alone are wetted gets 50. No nitride, silica or passivated face was among these. A search of twice the effort from another seed, on 25 random pairs of this sort, ended over 0.1 eV lower for 8 of 129 structures and as much higher for 1 (by at most 1.2 eV, or 11% of that one's binding against free atoms). It found 6 forms that the first hadn't, and missed 3. With a denser mesh (and a metal one layer thicker) or a wider sheet, the binding per atom of 12 clusters of four against free atoms moved by at most 0.09 eV (2%). Heaped less flat moved by at most 0.11 eV (10% of its mean size), but for one case whose new search missed the lowest heap, by 2.0 eV.", "energies_eV": {"heaped less flat, for the whole cluster (positive if flat is lower)": {"r²SCAN+rVV10": 0.97, "RPBE": 0.78, "PBEsol": 0.98}, "binding per atom, against lone adatoms": {"r²SCAN+rVV10": 0.17, "RPBE": 0.05, "PBEsol": 0.19}, "binding of the last atom, against a lone adatom": {"r²SCAN+rVV10": 0.28, "RPBE": 0.09, "PBEsol": 0.29}, "energy per atom over the bulk metal": {"r²SCAN+rVV10": -0.07, "RPBE": -0.29, "PBEsol": -0.14}, "binding per atom, against free atoms": {"r²SCAN+rVV10": 3.24, "RPBE": 2.31, "PBEsol": 3.23}, "binding against two clusters, of 3 and 2 atoms": {"r²SCAN+rVV10": 0.42, "RPBE": 0.14, "PBEsol": 0.43}}, "agreement_on_the_sign": {"heaped less flat, for the whole cluster (positive if flat is lower)": "all 3 methods agree", "binding per atom, against lone adatoms": "all 3 methods agree"}, "structures_in_r²SCAN+rVV10": {"surface_cell_ang": [[10.89, -7.7], [7.26, 10.27]], "flat": {"shape": "planar", "raised_atoms": 0, "distances_between_neighbours_ang": [2.83, 2.84, 2.89, 2.89, 2.9, 2.99, 3.0], "each_atom's_nearest_in_the_slab_ang": ["Mo 2.78, Mo 2.86, Mo 3.05", "Mo 2.72, Mo 2.81, Mo 3.09", "Mo 2.74, Mo 2.82, Mo 3.07", "Mo 2.73, Mo 2.84, Mo 3.11", "Mo 2.78, Mo 2.79, Mo 2.92"], "heights_over_the_clean_slab's_highest_atom_but_H_ang": [2.32, 2.24, 2.28, 2.27, 2.27], "largest_move_of_a_slab_atom_but_H_ang": 0.06, "bader_charge_e": -1.08, "atoms'_Hirshfeld_moments_muB": [0.0, 0.0, 0.0, 0.0, 0.0], "moment_of_the_cell_muB": 0.0, "work_function_eV": 4.29, "binding_within_the_cluster_lifted_off_and_frozen_eV": 6.42, "binding_of_that_frozen_cluster_to_the_slab_eV": 9.8, "distance_to_its_periodic_image_ang": 8.3, "atoms_from_its_middle_ang": ["Ag -0.07 -1.01 0.05", "Ag -2.91 -0.94 -0.04", "Ag -1.33 1.59 0.00", "Ag 1.56 1.50 -0.01", "Ag 2.75 -1.14 0.00"], "nearest_slab_atoms_ang": ["Mo -2.12 0.33 -2.30", "Mo 0.63 0.33 -2.28", "Mo 3.39 0.36 -2.25", "Mo 1.51 -2.27 -2.24", "Mo -3.95 -2.27 -2.29", "Mo -0.25 2.93 -2.24", "Mo 2.47 2.93 -2.28", "Mo -1.21 -2.28 -2.25", "Mo 4.26 -2.24 -2.25", "Mo -2.99 2.89 -2.24", "Mo -4.82 0.32 -2.24"]}, "heaped": {"shape": "three-dimensional", "raised_atoms": 1, "distances_between_neighbours_ang": [2.68, 2.68, 2.84, 2.85, 2.85, 2.85, 2.98, 2.98, 3.47], "each_atom's_nearest_in_the_slab_ang": ["Mo 4.27", "Mo 2.81, Mo 2.81, Mo 3.11", "Mo 2.70, Mo 2.83", "Mo 2.81, Mo 2.81, Mo 3.13, Mo 3.22", "Mo 2.70, Mo 2.83"], "heights_over_the_clean_slab's_highest_atom_but_H_ang": [4.28, 2.33, 2.24, 2.33, 2.24], "largest_move_of_a_slab_atom_but_H_ang": 0.08, "bader_charge_e": -0.89, "atoms'_Hirshfeld_moments_muB": [0.0, 0.0, 0.0, 0.0, 0.0], "moment_of_the_cell_muB": 0.0, "work_function_eV": 4.36, "binding_within_the_cluster_lifted_off_and_frozen_eV": 6.23, "binding_of_that_frozen_cluster_to_the_slab_eV": 9.02, "distance_to_its_periodic_image_ang": 8.8, "atoms_from_its_middle_ang": ["Ag 0.00 0.00 1.59", "Ag -1.84 1.30 -0.36", "Ag -1.00 -1.42 -0.44", "Ag 1.84 -1.30 -0.36", "Ag 1.00 1.42 -0.44"], "nearest_slab_atoms_ang": ["Mo 1.86 2.60 -2.71", "Mo -1.84 -2.62 -2.71", "Mo 0.90 -2.62 -2.65", "Mo 2.77 0.03 -2.65", "Mo -0.87 2.60 -2.65", "Mo -2.74 -0.04 -2.65", "Mo 0.01 -0.01 -2.67", "Mo -3.58 2.53 -2.62", "Mo 3.60 -2.55 -2.62"]}}, "lone_adatom": {"binding_against_the_free_atom_eV": {"r²SCAN+rVV10": 3.07, "RPBE": 2.25, "PBEsol": 3.04}, "in_r²SCAN+rVV10": {"each_atom's_nearest_in_the_slab_ang": ["Mo 2.73, Mo 2.73, Mo 3.09, Mo 3.10"], "heights_over_the_clean_slab's_highest_atom_but_H_ang": [2.19], "largest_move_of_a_slab_atom_but_H_ang": 0.04, "bader_charge_e": -0.24, "atoms'_Hirshfeld_moments_muB": [0.0], "moment_of_the_cell_muB": 0.0, "work_function_eV": 4.55}}, "free_atom's_unpaired_electrons": {"r²SCAN+rVV10": 1.0, "RPBE": 1.0, "PBEsol": 1.0}, "bulk_metal_cohesive_energy_eV": {"r²SCAN+rVV10": 3.17, "RPBE": 2.02, "PBEsol": 3.09}, "clean_slab_in_r²SCAN+rVV10": {"work_function_eV": 4.75}, "other_runs": "Those of the lone adatom, the clean slab and the other references are in this pair's record of two atoms, and each smaller cluster's in its own.", "run_times": ["search for a cluster's structures on the learned potential PET-MAD-S v1.6.0 (101 atoms): 426 s on 8 vCPUs (AMD EPYC).", "search for a cluster's structures on the learned potential PET-OMat-S v1.0.0 (101 atoms): 172 s on 8 vCPUs (Intel Xeon).", "r²SCAN+rVV10 points of a first look at a cluster (first steps chosen on PET-MAD-S v1.6.0, corrected to them), in the DFT code, 8 runs (101 atoms): 162 to 435 s each on 8 vCPUs (AMD EPYC, AMD EPYC 9755).", "r²SCAN+rVV10 points of a first look at a cluster (first steps chosen on PET-OMat-S v1.0.0, corrected to them), in the DFT code, 12 runs (101 atoms): 148 to 396 s each on 8 vCPUs (AMD EPYC, AMD EPYC 9755).", "r²SCAN+rVV10 points that relax a cluster (first steps chosen on PET-OMat-S v1.0.0, corrected to them), in the DFT code (101 atoms): 501 s on 8 vCPUs (AMD EPYC 9755).", "r²SCAN+rVV10 points that relax a cluster (first steps chosen on PET-MAD-S v1.6.0, corrected to them), in the DFT code, 4 runs (101 atoms): 190 to 253 s each on 8 vCPUs (AMD EPYC 9755).", "r²SCAN+rVV10 points that relax a cluster, with the search for lower states (first steps chosen on PET-OMat-S v1.0.0, corrected to them), in the DFT code, 3 runs (101 atoms): 811 to 1,272 s each on 32 vCPUs (AMD EPYC 9755, Intel Xeon).", "r²SCAN+rVV10 points that relax a cluster, with the search for lower states (first steps chosen on PET-MAD-S v1.6.0, corrected to them), in the DFT code (101 atoms): 1,031 s on 32 vCPUs (AMD EPYC 9755).", "RPBE points that relax a cluster, with the search for lower states (first steps chosen on PET-OMat-S v1.0.0, corrected to them), in the DFT code (101 atoms): 608 s on 32 vCPUs (AMD EPYC 9755).", "PBEsol points that relax a cluster, with the search for lower states (first steps chosen on PET-OMat-S v1.0.0, corrected to them), in the DFT code (101 atoms): 711 s on 32 vCPUs (Intel Xeon).", "r²SCAN+rVV10 single points of a cluster lifted off its slab, with the search for lower states, in the DFT code, 2 runs (5 atoms): 102 to 171 s each on 8 vCPUs (AMD EPYC 9755).", "RPBE points that relax a cluster, with the search for lower states (first steps chosen on PET-MAD-S v1.6.0, corrected to them), in the DFT code (101 atoms): 281 s on 32 vCPUs (Intel Xeon).", "PBEsol points that relax a cluster, with the search for lower states (first steps chosen on PET-MAD-S v1.6.0, corrected to them), in the DFT code (101 atoms): 282 s on 32 vCPUs (AMD EPYC)."]}